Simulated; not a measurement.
{"formula": "Y2PtAg", "space_group": "P2_1/m", "property": "plasma frequency and Fermi velocity", "method": {"name": "r²SCAN", "program": "The DFT code and BoltzTraP2 26.3.1", "known_error": "In our tests on 28 metals, its plasma frequencies missed the measured ones by 13% in the median and were mostly too high, most of all in the magnets Fe and FeSn, at 1.7 and 2.6 times the measured."}, "notes": ["BoltzTraP2 interpolated the bands from 2255 irreducible k-points. The sums over the Fermi surface are at 300 K, without spin–orbit coupling. The plasma frequency is Drude's, unscreened. All electrons are taken to have one mean free path λ, which isn't calculated. Correlations that make electrons heavier are left out."], "caution": "The crystal's structure or ground state is in some doubt; see the notes after the results.", "values": {"plasma_frequency_eV": 3.5, "rms_fermi_velocity_1e5_m_per_s": 4.3, "resistivity_times_mean_free_path_1e-16_ohm_m2": 18.6, "lowest_plasma_frequency_eV": 2.9, "highest_plasma_frequency_eV": 3.97, "resistivity_times_mean_free_path_along_best_axis_1e-16_ohm_m2": 15.0, "resistivity_times_mean_free_path_along_worst_axis_1e-16_ohm_m2": 26.9}, "structure": {"cell": {"a": 5.708, "b": 4.599, "c": 7.547, "beta": 110.23}, "sites": [["Y", "2e", 0.2137, 0.25, 0.4359], ["Y", "2e", 0.2367, 0.25, 0.9247], ["Pt", "2e", 0.6619, 0.25, 0.2917], ["Ag", "2e", 0.6777, 0.25, 0.7906]], "relaxed_in": "r²SCAN", "starting_structure": "a guess, made by putting other elements into another crystal's structure, and relaxing or resizing it with learned potentials"}, "ground_state": {"method": "r²SCAN", "program": "dft", "energy_above_hull_meV_per_atom": 0, "magnetic_order": "none"}, "notes_on_the_results": {"notes": ["The plasma frequency is 3.97 eV along b, 3.54 at 8° from c and 2.90 at 8° from the normal to the bc plane, with a root mean square of 3.50. On their own k-mesh, these sums have 0.59 states per eV and atom at the Fermi level.", "The resistivity times λ is 15.0 × 10⁻¹⁶ Ω m² along b, 17.5 at 8° from c and 26.9 at 8° from the normal to the bc plane, with a harmonic mean of 18.6.", "The remaining notes are on the crystal's structure and ground state.", "Learned potentials relaxed some other structures of this formula and put them higher, and DFT didn't calculate them, so one may still be lower."]}, "run_times": {"this_property": ["r²SCAN single point with band energies, 8 runs (8 atoms, 240 k-points): from 9 s (bands at 117 k-points) to 26 s (bands at 1,128 k-points) on 16 vCPUs (AMD EPYC), summing to 2.4 min.", "BoltzTraP2, band interpolation and Boltzmann transport, 4 runs (8 atoms, 6 bands): from 4 s (117 irreducible k-points) to 25 s (2,255 irreducible k-points) on 4 vCPUs (AMD EPYC), summing to 39 s.", "Together these used 41 vCPU-minutes."]}}